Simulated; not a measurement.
{"formula": "La4SiBr6", "space_group": "Pbam", "property": "Bader charges", "method": {"name": "r²SCAN+rVV10, with Bader's analysis of the density", "program": "our DFT code", "known_error": "In our tests on over 100 crystals, our DFT code's and VASP's mean charges of an element differed by 0.01 e in the median, and by about 0.3 e at most, in perchlorates, where our DFT code's match a calculation with all the electrons."}, "notes": ["Sites are numbered by element in the order of the structure's list, and are given only where an element's atoms differ by 0.05 e or more.", "A Bader charge is not an oxidation state: in a salt it's usually smaller, and in an alloy it also counts how the atoms share the space.", "Our own script averages the atoms' charges, and gives any maximum of the density on a bond between two like atoms of a non-metal or metalloid to those atoms.", "Electrons between the atoms, as in an electride, count as an atom's unless the density has a maximum there."], "structure": {"cell": {"a": 13.737, "b": 14.56, "c": 4.291}, "sites": [["La", "4g", 0.1134, 0.1682, 0], ["La", "4h", 0.1263, 0.9243, 0.5], ["Si", "2a", 0, 0, 0], ["Br", "4g", 0.2296, 0.35, 0], ["Br", "4h", 0.0107, 0.7413, 0.5], ["Br", "4h", 0.2471, 0.6007, 0.5]], "relaxed_in": "r²SCAN+rVV10", "starting_structure": "a guess, made by putting other elements into another crystal's structure, and relaxing or resizing it with learned potentials"}, "values": {"mean_charges_e": {"La": 1.64, "Si": -2.09, "Br": -0.75}, "charges_of_unlike_sites_e": {"La1": 1.69, "La2": 1.6}, "mean_basin_volumes_Å3": {"La": 24.0, "Si": 35.3, "Br": 40.5}}, "ground_state": {"method": "r²SCAN+rVV10", "program": "our DFT code", "energy_above_hull_meV_per_atom": 44, "magnetic_order": "none"}, "notes_on_the_results": {"notes": ["The basins leave out 13% of the cell, where the density is under 0.001 electrons per bohr³."]}, "run_times": {"this_property": ["Our DFT code, r²SCAN+rVV10 single point with Bader charges (22 atoms, 108 k-points): 50 s on 16 vCPUs (Intel Xeon)."]}}